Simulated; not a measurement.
{"formula": "Mn2Ni5Sn", "space_group": "Pbam", "property": "Bader charges", "method": {"name": "r²SCAN, with Bader's analysis of the density", "program": "our DFT code", "known_error": "In our tests on over 100 crystals, our DFT code's and VASP's mean charges of an element differed by 0.01 e in the median, and by about 0.3 e at most, in perchlorates, where our DFT code's match a calculation with all the electrons."}, "notes": ["Sites are numbered by element in the order of the structure's list, and are given only where an element's atoms differ by 0.05 e or more.", "A Bader charge is not an oxidation state: in a salt it's usually smaller, and in an alloy it also counts how the atoms share the space.", "Our own script averages the atoms' charges, and gives any maximum of the density on a bond between two like atoms of a non-metal or metalloid to those atoms.", "Electrons between the atoms, as in an electride, count as an atom's unless the density has a maximum there.", "The values leave out spin–orbit coupling.", "The remaining notes are on the crystal's structure and ground state.", "r²SCAN can give a metal moments that are too large, or that the real one lacks, and can choose the wrong order."], "structure": {"cell": {"a": 5.163, "b": 10.245, "c": 3.769}, "sites": [["Mn", "4g", 0.2071, 0.1373, 0], ["Ni", "2b", 0, 0, 0.5], ["Ni", "4g", 0.2317, 0.376, 0], ["Ni", "4h", 0.0375, 0.7541, 0.5], ["Sn", "2d", 0, 0.5, 0.5]], "relaxed_in": "r²SCAN", "starting_structure": "a guess, made by putting other elements into a known structure and scaling its cell"}, "values": {"mean_charges_e": {"Mn": 0.66, "Ni": -0.31, "Sn": 0.23}, "charges_of_unlike_sites_e": {"Ni1": -0.32, "Ni2": -0.35, "Ni3": -0.27}, "mean_basin_volumes_Å3": {"Mn": 10.8, "Ni": 12.4, "Sn": 16.2}}, "ground_state": {"method": "r²SCAN", "program": "our DFT code", "energy_above_hull_meV_per_atom": 42, "magnetic_order": "ferromagnetic"}, "run_times": {"this_property": ["Our DFT code, r²SCAN single point with Bader charges (16 atoms, 440 k-points, spin-polarised): 1.8 min on 16 vCPUs (Intel Xeon)."]}}